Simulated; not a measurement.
{"series": "Ordered monolayers: O–H* + R–SiMe₂(NMe₂) → O–SiMe₂R* + HNMe₂; α-quartz SiO₂(10-10) with 7.6 vicinal silanols per nm²; 2.55 molecules per nm²", "what_changes": "the tail", "about": "These values are gathered from the members' own records, and the series may have further members that aren't given here. A pair of members is compared in the methods that have both. The methods disagree on it if two put it in opposite orders, each by more than any stated margin, and it's otherwise too close to tell if one is within that margin. Signs are counted likewise. A percentage is null where the mean size is within the margin. Agreement between methods doesn't show that they're right.", "quantities": [{"quantity": "the energy of the equation, per molecule, in eV", "methods_and_checks": ["Plane-wave PAW DFT in VASP 6.6.1, at 0 K with no vibrations. rev-vdW-DF2 relaxed the structures, and r²SCAN+rVV10, optB88-vdW and BEEF-vdW are single points on those. These calculations missed our marks against measured monolayers, as their changes of work function are off by 69 to 87%, mostly too negative, and their energies are unchecked. A second, harder search of 55 random layers found a packing over 0.1 eV lower for 3 of them, by up to 0.3 eV (16%). It moved their changes of work function, which depend strongly on the packing, by about 0.14 eV (12%) on average, and by up to 1.6 eV."], "members": [{"member": "R = butyl", "rev-vdW-DF2": -0.9, "r²SCAN+rVV10": -1.0, "optB88-vdW": -1.16, "BEEF-vdW": -0.89}, {"member": "R = phenyl", "rev-vdW-DF2": -0.79, "r²SCAN+rVV10": -0.92, "optB88-vdW": -1.07, "BEEF-vdW": -0.67}, {"member": "R = octyl", "rev-vdW-DF2": -1.11, "r²SCAN+rVV10": -1.2, "optB88-vdW": -1.49, "BEEF-vdW": -1.06}, {"member": "R = 1H,1H,2H,2H-perfluorodecyl", "rev-vdW-DF2": -1.16, "r²SCAN+rVV10": -1.37, "optB88-vdW": -1.73, "BEEF-vdW": -1.27}, {"member": "R = dodecyl", "rev-vdW-DF2": -1.41, "r²SCAN+rVV10": -1.48, "optB88-vdW": -1.94, "BEEF-vdW": -1.4}, {"member": "R = octadecyl", "rev-vdW-DF2": -1.91, "r²SCAN+rVV10": -1.98, "optB88-vdW": -2.64, "BEEF-vdW": -1.75}], "agreement": {"margin": 0.1, "all methods": {"on_each_member's_sign": {"agree": 6, "disagree": 0}, "on_each_pair's_order": {"agree": 13, "disagree": 0, "too_close_to_tell": 2}}, "r²SCAN+rVV10 against rev-vdW-DF2": {"on_each_member's_sign": {"agree": 6, "disagree": 0}, "on_each_pair's_order": {"agree": 13, "disagree": 0, "too_close_to_tell": 2}, "mean_difference": -0.112, "mean_absolute_difference_as_percent_of_the_mean_size": 9.2, "mean_absolute_difference_in_changes_between_members_as_percent_of_their_mean_size": 12.4}, "optB88-vdW against rev-vdW-DF2": {"on_each_member's_sign": {"agree": 6, "disagree": 0}, "on_each_pair's_order": {"agree": 13, "disagree": 0, "too_close_to_tell": 2}, "mean_difference": -0.458, "mean_absolute_difference_as_percent_of_the_mean_size": 37.8, "mean_absolute_difference_in_changes_between_members_as_percent_of_their_mean_size": 46.9}, "BEEF-vdW against rev-vdW-DF2": {"on_each_member's_sign": {"agree": 6, "disagree": 0}, "on_each_pair's_order": {"agree": 14, "disagree": 0, "too_close_to_tell": 1}, "mean_difference": 0.04, "mean_absolute_difference_as_percent_of_the_mean_size": 6.3, "mean_absolute_difference_in_changes_between_members_as_percent_of_their_mean_size": 24.0}}}, {"quantity": "the change of work function, in eV", "methods_and_checks": ["Plane-wave PAW DFT in VASP 6.6.1, at 0 K with no vibrations. rev-vdW-DF2 relaxed the structures, and r²SCAN+rVV10, optB88-vdW and BEEF-vdW are single points on those. These calculations missed our marks against measured monolayers, as their changes of work function are off by 69 to 87%, mostly too negative, and their energies are unchecked. A second, harder search of 55 random layers found a packing over 0.1 eV lower for 3 of them, by up to 0.3 eV (16%). It moved their changes of work function, which depend strongly on the packing, by about 0.14 eV (12%) on average, and by up to 1.6 eV."], "members": [{"member": "R = butyl", "rev-vdW-DF2": -1.11, "r²SCAN+rVV10": -1.1, "optB88-vdW": -1.11, "BEEF-vdW": -1.09}, {"member": "R = phenyl", "rev-vdW-DF2": -1.14, "r²SCAN+rVV10": -1.14, "optB88-vdW": -1.14, "BEEF-vdW": -1.12}, {"member": "R = octyl", "rev-vdW-DF2": -1.09, "r²SCAN+rVV10": -1.09, "optB88-vdW": -1.1, "BEEF-vdW": -1.08}, {"member": "R = 1H,1H,2H,2H-perfluorodecyl", "rev-vdW-DF2": 0.15, "r²SCAN+rVV10": 0.17, "optB88-vdW": 0.15, "BEEF-vdW": 0.16}, {"member": "R = dodecyl", "rev-vdW-DF2": -1.13, "r²SCAN+rVV10": -1.13, "optB88-vdW": -1.13, "BEEF-vdW": -1.12}, {"member": "R = octadecyl", "rev-vdW-DF2": -1.18, "r²SCAN+rVV10": -1.18, "optB88-vdW": -1.18, "BEEF-vdW": -1.18}], "agreement": {"margin": 0.3, "all methods": {"on_each_member's_sign": {"agree": 5, "disagree": 0, "too_close_to_tell": 1}, "on_each_pair's_order": {"agree": 5, "disagree": 0, "too_close_to_tell": 10}}, "r²SCAN+rVV10 against rev-vdW-DF2": {"on_each_member's_sign": {"agree": 5, "disagree": 0, "too_close_to_tell": 1}, "on_each_pair's_order": {"agree": 5, "disagree": 0, "too_close_to_tell": 10}, "mean_difference": 0.005, "mean_absolute_difference_as_percent_of_the_mean_size": 0.5, "mean_absolute_difference_in_changes_between_members_as_percent_of_their_mean_size": 1.9}, "optB88-vdW against rev-vdW-DF2": {"on_each_member's_sign": {"agree": 5, "disagree": 0, "too_close_to_tell": 1}, "on_each_pair's_order": {"agree": 5, "disagree": 0, "too_close_to_tell": 10}, "mean_difference": -0.00167, "mean_absolute_difference_as_percent_of_the_mean_size": 0.2, "mean_absolute_difference_in_changes_between_members_as_percent_of_their_mean_size": 0.7}, "BEEF-vdW against rev-vdW-DF2": {"on_each_member's_sign": {"agree": 5, "disagree": 0, "too_close_to_tell": 1}, "on_each_pair's_order": {"agree": 5, "disagree": 0, "too_close_to_tell": 10}, "mean_difference": 0.0117, "mean_absolute_difference_as_percent_of_the_mean_size": 1.2, "mean_absolute_difference_in_changes_between_members_as_percent_of_their_mean_size": 1.9}}}]}